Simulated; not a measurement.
{"formula": "SnV3S6", "space_group": "P6_322", "property": "altermagnetism and spin splitting", "method": {"name": "r²SCAN", "program": "dft", "known_error": "Its classing of a given order agreed with a second analysis for all 137 antiferromagnets in our tests, so it is as sure as the calculated order and structure."}, "notes": ["The values leave out spin–orbit coupling.", "The remaining notes are on the crystal's structure and ground state.", "Without a U, r²SCAN can turn an insulating sulfide or selenide with moments into a metal, as r²SCAN did GaV₄S₈ in our tests, though most such metals had no gap in HSE06 either.", "r²SCAN can give a metal moments that are too large, or that the real one lacks, and can choose the wrong order."], "caution": "The crystal's structure or ground state is in some doubt; see the notes after the results.", "values": {"is_altermagnet": false, "largest_spin_moment_within_a_sphere_μB": 0.82, "best_other_order_less_best_altermagnet_meV_per_magnetic_atom": -13}, "structure": {"cell": {"a": 5.619, "c": 14.255}, "sites": [["Sn", "2c", "1/3", "2/3", 0.25], ["V", "2a", 0, 0, 0], ["V", "4f", "1/3", "2/3", 0.5007], ["S", "12i", -0.0001, 0.333, 0.3984]], "relaxed_in": "r²SCAN", "starting_structure": "a guess, made by putting other elements into another crystal's structure, and relaxing or resizing it with learned potentials"}, "ground_state": {"method": "r²SCAN", "program": "dft", "energy_above_hull_meV_per_atom": 77, "magnetic_order": "antiferromagnetic"}, "notes_on_the_results": {"notes": ["In the calculated order, spins are opposed in 2/3 of the V1–V2 pairs at 3.24 Å and in 2/3 of the V2–V2 pairs at 3.24 Å. An element's sites are numbered as they come in the structure. The real crystal's pattern can be another.", "It isn't an altermagnet, since a translation takes one spin's atoms to the other's, which makes the two spins' bands the same at every k-point. Of the orders that were searched, the best altermagnet lies 13 meV per V higher. That compares the best order of each sort on the structure and k-points of the search's rougher runs, and so leaves out what each gains by relaxing.", "The remaining notes are on the crystal's structure and ground state.", "In its magnetic order, a distortion strains the crystal by up to 0.4% and shifts atoms by up to 0.02 Å, which is averaged out in the structure that is given."]}}